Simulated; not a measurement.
{"formula": "Sc6Pd5Ge", "space_group": "P2/m", "property": "orbital make-up of the electronic states", "method": {"name": "r²SCAN, with Löwdin's projections of the states", "program": "our DFT code", "known_error": "In our tests on 61 crystals, our DFT code and VASP agreed within 0.05 eV on a centre and 1 point on a share nine times in ten, but another choice of orbitals often changes a share by 10 to 60% of itself, and typically moves a centre by 0.1 eV, or by 0.3 for an early metal's d and 0.7 for a metal's p."}, "notes": ["Our DFT code projects the states on free atoms' orbitals, made orthogonal by Löwdin's method, and our own script averages over energy, so counts and shares are approximate.", "A shell's centre is the mean energy of the middle 80% of its filled states, over all its element's atoms, and its marks are the means around their 10% and 90% points. Its count includes its share of the bonds, so a formally empty shell has one too.", "Energies are from the Fermi level, and states are counted down to −12 eV, or −17 for Sc 3d, Ge 4s and Ge 4p. A shell may have gaps between its marks, so its centre is a mean and needn't be a level. Weight in a distant band can pull a mark far out, and the centre too.", "Densities of states are of both spins, and are converged to about 5%, except beside narrow peaks and in dips. Those at the Fermi level are averaged over about 0.1 eV, so beside a steep edge they take in its tail.", "The rest of the states lies in shells that aren't named, such as most elements' outer s, or in no orbital, as between the atoms. Most metals' empty p shells aren't projected on, so their neighbours' counts and shares take in part of that weight.", "The d shell of Sc is wide enough to take in part of the neighbours' states, so its weight in the filled states and at the Fermi level can be too high."], "structure": {"cell": {"a": 4.672, "b": 6.585, "c": 7.397, "beta": 108.06}, "sites": [["Sc", "2i", 0, 0.2486, 0], ["Sc", "4o", 0.3323, 0.2488, 0.6658], ["Pd", "1d", 0.5, 0, 0], ["Pd", "2m", 0.1652, 0, 0.3304], ["Pd", "2n", 0.1721, 0.5, 0.3414], ["Ge", "1e", 0.5, 0.5, 0]], "relaxed_in": "r²SCAN", "starting_structure": "a guess, made by putting other elements into a known structure and scaling its cell"}, "values": {"filled_shells": {"Sc 3d": {"electrons_per_atom": 1.7, "centre_eV": -2.38, "lower_mark_eV": -4.5, "upper_mark_eV": -0.3}, "Pd 4d": {"electrons_per_atom": 9.3, "centre_eV": -3.61, "lower_mark_eV": -4.5, "upper_mark_eV": -2.4}, "Ge 4s": {"electrons_per_atom": 1.5, "centre_eV": -8.83, "lower_mark_eV": -9.4, "upper_mark_eV": -3.9}, "Ge 4p": {"electrons_per_atom": 3.4, "centre_eV": -2.8, "lower_mark_eV": -4.9, "upper_mark_eV": -0.6}}, "states_at_the_fermi_level_per_eV_per_atom": 0.56, "mean_states_per_eV_per_atom_in_ranges_from_the_fermi_level": {"−1.5 to 0 eV": 0.52, "−0.3 to 0 eV": 0.61, "0 to 0.3 eV": 0.51, "0 to 1.5 eV": 1.07}, "shares_at_the_fermi_level_percent": {"Sc 3d": 56, "Pd 4d": 15, "Ge 4p": 6, "the rest": 23}, "states_at_the_fermi_level_per_eV_per_atom_of_its_element": {"Sc 3d": 0.63, "Pd 4d": 0.2, "Ge 4s": 0.025, "Ge 4p": 0.41}}, "ground_state": {"method": "r²SCAN", "program": "our DFT code", "energy_above_hull_meV_per_atom": 28, "magnetic_order": "none"}, "notes_on_the_results": {"notes": ["Within 1.5 eV of the Fermi level the density of states, per eV and atom and averaged over about 0.1 eV, is highest (1.47) at +1.40 eV. Within 1.5 eV of the Fermi level it is lowest (0.40) at −1.05 eV.", "The remaining notes are on the crystal's structure and ground state.", "The crystal's structure is within 0.1 Å of space group Cmmm."]}, "run_times": {"this_property": ["Our DFT code, r²SCAN single point with density of states (12 atoms, 240 k-points, 1,500-point k-mesh for the density of states): 90 s on 16 vCPUs (Intel Xeon)."]}}